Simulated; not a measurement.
{"material": "Pca2₁ ZrO₂(110) on Pm-3m Sr₃BiN(110)", "family": "junctions of semiconductors and insulators", "design": {"substrate": "Sr3BiN", "film": "ZrO2 Pca2_1", "fit": 1}, "method": "One abrupt interface between two stoichiometric slabs in vacuum, at 0 K, with the film strained to the substrate. Indices are on the axes of each space group's standard setting. Each crystal was relaxed beforehand in r²SCAN+rVV10 in VASP. The learned potential PET-MAD ranked its faces and endings, and with D3 chose the arrangement, and but for magnetic metals and some other magnets set the film's thinning and inner displacements and each slab's far face, which DFT holds as they are. r²SCAN+rVV10 in our DFT code (PAW, 480 eV, dipole correction) relaxed up to 6 Å on each side of the interface, and the same atoms of each slab alone, for up to three pairs of endings. The values are those of the pair with the highest work of separation less the cost of its two cuts, which is the potential's less what the bare slabs gain in DFT. Band edges are those of the unstrained bulk crystals in HSE06, plus any spin–orbit shift, lined up by the atoms' potentials in each slab's middle, and followed to the interface along any field there. The spin–orbit shifts of Sr₃BiN are HSE06's own, on that build. They're how far the whole zone's edges move, against the mean potential, when the coupling is turned on. The spin–orbit shifts of ZrO₂ are from r²SCAN in VASP.", "check_against_measurements": {"summary": "The valence offsets were compared with published measurements on 103 pairs, whatever face was measured, and the conduction offsets on 40, many of them derived from measured gaps. They were 0.91 and 0.93 eV off (root mean square). Half of the valence offsets were within 0.38 eV, but 19 missed by over 1 eV, and the worst by 3.9 eV. Sorted afterwards, those with a face that is said to be made neutral by a partly filled plane, or with a warning of a field, did no better than predicting no change, and those with a gap of over 6 eV were about 1.2 eV off. The work and the dipole are unchecked. About a fifth of the library was added after this comparison: most of its magnets, ordered alloys and semimetals, every crystal of over 24 atoms, and those with Pr, Nd or a noble gas.", "properties": {"valence offset": {"bar": "missed, with a mean error in a change of 0.92 eV, against a bar of 0.35 and 1.76 for predicting no change", "least_change_taken_as_resolved": "0.95 eV"}, "conduction offset": {"bar": "missed, with a mean error in a change of 0.70 eV, against a bar of 0.35 and 1.42 for predicting no change", "least_change_taken_as_resolved": "0.95 eV"}}}, "warnings": ["Nothing tests how far the two crystals would react in time, or whether this interface could be grown. Other faces, endings or oxygen contents can give very different values."], "caution": "Some of these results are doubtful; see the notes after them.", "substrate": {"formula": "Sr3BiN", "space_group": "Pm-3m", "lattice_lengths_A": [5.209, 5.209, 5.209], "face": "(110)", "cells_in_the_ending": 1, "outer_planes_before_relaxing": "Sr, SrBiN at 1.8 Å (the cut goes through a plane of Sr₂, and leaves it partly filled, with Sr)", "on_the_relaxed_bare_face": "each element's outermost atom lies at a depth of 0.0 Å for Sr, 1.4 Å for N and 1.5 Å for Bi", "hse06_gap_eV": 0.58, "r2scan_rvv10_gap_without_spin_orbit_coupling_eV": 0.55, "spin_orbit_coupling_included": true, "bare_ionisation_energy_eV": 1.77, "bare_electron_affinity_eV": 1.19}, "film": {"formula": "ZrO2", "space_group": "Pca2_1", "lattice_lengths_A": [5.272, 5.064, 5.085], "face": "(110)", "cells_in_the_ending": 1, "outer_planes_before_relaxing": "O, Zr₂O at 0.6 Å, O₂ at 0.9 Å, ZrO₃ at 2.4 Å", "on_the_relaxed_bare_face": "each element's outermost atom lies at a depth of 0.0 Å for O and 0.8 Å for Zr", "note": "The lattice lengths are the unstrained crystal's, and the bare levels the strained film's.", "hse06_gap_eV": 5.5, "r2scan_rvv10_gap_without_spin_orbit_coupling_eV": 4.39, "spin_orbit_coupling_included": true, "bare_ionisation_energy_eV": 7.27, "bare_electron_affinity_eV": 1.77}, "fit": "1 cell of ZrO₂(110) on 1 of Sr₃BiN(110), with [001] along [001], in 38.4 Å² and 90 atoms; the film is strained by +2.4% and +0.8% in the plane and −0.8% along its normal", "values": {"valence_offset_eV": -4.96, "conduction_offset_eV": -0.03, "work_of_separation_J_per_m2": 1.33, "shortest_distance_across_A": 2.47, "interface_dipole_eV": 0.54, "alignment": "between types I and II, as the two conduction edges are nearly level"}, "standard_errors": {}, "definitions": {"valence_offset_eV": "The film's valence edge less the substrate's.", "conduction_offset_eV": "The film's conduction edge less the substrate's.", "work_of_separation_J_per_m2": "The energy to part the interface into two relaxed slabs, with the film still strained.", "shortest_distance_across_A": "The shortest distance between an atom of the substrate and one of the film.", "interface_dipole_eV": "How far joining raises the film's levels against the substrate's, from where a common vacuum level puts them."}, "search": ["the learned potential PET-MAD, with D3's dispersion, relaxed 32 placings of 2 pairs of endings, and has a work of separation of 1.59 J/m² for this one", "Sr₃BiN ends, before relaxing and in one cell of its face, in Sr, SrBiN at 1.8 Å (the cut goes through a plane of Sr₂, and leaves it partly filled, with Sr)", "ZrO₂ ends, before relaxing and in one cell of its face, in O, Zr₂O at 0.6 Å, O₂ at 0.9 Å, ZrO₃ at 2.4 Å"], "other_endings": ["in the same DFT with ZrO₂ ending in ZrO₃, Zr at 0.4 Å, O at 0.9 Å, O at 1.3 Å, which ranks 0.08 J/m² behind: valence offset −4.58 eV, conduction offset +0.35 eV, dipole +0.70 eV and work of separation 1.09 J/m², with a bare ionisation energy of 7.05 eV for ZrO₂ and O–Sr nearest across (its joined cell's furthest atom, of Sr, moved 0.55 Å)"], "bonding": "shortest distance across 2.47 Å (O–Sr, the film's atom first); contacts within 1.17 times their covalent radii and 0.7 Å of both atoms' shortest: O–Sr 7.8 per nm² at 2.47–2.55 Å, Zr–Bi 2.6 per nm² at 3.08 Å", "structure": {"cell_A": [[5.209, 0.0, 0.0], [0.0, 7.367, 0.0], [0.0, 0.0, 53.76]], "symbols": "Sr Sr Bi N Sr Sr Sr Bi N Sr Sr Sr Bi N Sr Sr Sr Bi N Sr Sr Sr Bi N Sr Sr Sr Bi N Sr O Zr Zr O O O O O O Zr Zr O O Zr Zr O O O O O O Zr Zr O O Zr Zr O O O O O O Zr Zr O O Zr Zr O O O O O O Zr Zr O O Zr Zr O O O O O O Zr Zr O", "substrate_atoms": 30, "positions_from_the_learned_potential_A": [[2.6, 2.09, 6.7], [0.0, 7.15, 8.02], [0.0, 3.57, 8.23], [2.6, 0.22, 8.09], [2.61, 5.4, 9.76], [2.61, 1.71, 10.1], [0.0, 3.68, 11.78], [0.0, 0.0, 11.78], [2.6, 3.68, 11.78], [2.6, 1.84, 13.62], [2.6, 5.53, 13.62], [0.0, 0.0, 15.47], [0.0, 3.68, 15.47], [2.6, 0.0, 15.47], [2.6, 5.53, 17.31], [2.6, 1.84, 17.31], [0.0, 3.68, 19.15], [0.0, 0.0, 19.15], [2.6, 3.68, 19.15], [2.6, 1.84, 20.99], [2.6, 5.53, 20.99], [5.21, 0.03, 22.86], [0.0, 3.63, 22.71], [2.6, 7.34, 22.79], [2.62, 5.27, 24.45], [2.59, 1.55, 24.97], [5.2, 3.43, 26.45], [5.17, 7.23, 26.65], [2.64, 3.65, 26.2], [2.5, 5.26, 27.99], [2.71, 0.97, 47.06], [2.11, 6.54, 46.24], [2.64, 2.73, 46.12], [1.5, 4.51, 46.15], [0.37, 7.31, 46.05], [4.1, 4.05, 46.25], [1.18, 2.3, 44.67], [3.15, 6.84, 44.61], [3.8, 2.18, 44.43], [5.17, 4.07, 44.56], [5.07, 0.51, 44.2], [0.65, 5.88, 43.83], [3.25, 4.38, 43.35], [2.47, 2.4, 42.77], [2.5, 6.14, 42.68], [1.2, 0.68, 42.54], [0.68, 3.5, 42.46], [3.8, 0.48, 42.41], [1.22, 5.86, 41.03], [3.28, 2.9, 41.0], [3.83, 5.7, 40.88], [5.13, 0.2, 40.76], [5.13, 4.0, 40.64], [0.66, 2.02, 40.16], [3.27, 0.51, 39.67], [2.52, 5.89, 39.19], [2.53, 2.33, 39.07], [1.22, 4.2, 38.95], [0.67, 7.0, 38.83], [3.82, 4.04, 38.8], [1.22, 2.03, 37.4], [3.28, 6.44, 37.37], [3.83, 1.87, 37.26], [5.13, 3.74, 37.14], [5.13, 0.17, 37.02], [0.66, 5.55, 36.54], [3.27, 4.05, 36.04], [2.52, 2.06, 35.56], [2.53, 5.86, 35.44], [1.22, 0.36, 35.33], [0.67, 3.17, 35.21], [3.82, 0.21, 35.18], [1.21, 5.6, 33.75], [3.26, 2.59, 33.73], [3.82, 5.42, 33.64], [5.12, 7.27, 33.56], [5.07, 3.72, 33.48], [0.61, 1.7, 32.88], [3.28, 0.21, 32.39], [2.52, 5.63, 31.93], [2.48, 2.0, 31.81], [1.2, 3.89, 31.76], [0.67, 6.61, 31.46], [3.72, 3.8, 31.58], [1.16, 1.64, 30.16], [3.32, 6.14, 30.12], [3.79, 1.68, 30.1], [5.16, 3.24, 30.22], [4.91, 0.03, 29.87], [0.21, 4.37, 28.71]], "relaxed_positions_A": [[2.6, 2.09, 6.7], [0.0, 7.15, 8.02], [0.0, 3.57, 8.23], [2.6, 0.22, 8.09], [2.61, 5.4, 9.76], [2.61, 1.71, 10.1], [0.0, 3.68, 11.78], [0.0, 0.0, 11.78], [2.6, 3.68, 11.78], [2.6, 1.84, 13.62], [2.6, 5.53, 13.62], [0.0, 0.0, 15.47], [0.0, 3.68, 15.47], [2.6, 0.0, 15.47], [2.6, 5.53, 17.31], [2.6, 1.84, 17.31], [0.0, 3.68, 19.15], [0.0, 0.0, 19.15], [2.6, 3.68, 19.15], [2.6, 1.84, 20.99], [2.6, 5.53, 20.99], [5.21, 0.05, 22.8], [0.01, 3.63, 22.77], [2.61, 7.36, 22.85], [2.62, 5.28, 24.41], [2.58, 1.58, 24.98], [5.18, 3.52, 26.43], [5.17, 7.32, 26.76], [2.64, 3.72, 26.23], [2.47, 5.3, 27.98], [2.71, 0.94, 47.07], [2.11, 6.52, 46.25], [2.64, 2.7, 46.12], [1.5, 4.48, 46.16], [0.37, 7.29, 46.06], [4.1, 4.03, 46.26], [1.18, 2.28, 44.68], [3.15, 6.81, 44.62], [3.8, 2.16, 44.44], [5.18, 4.05, 44.57], [5.07, 0.48, 44.21], [0.65, 5.86, 43.83], [3.25, 4.36, 43.36], [2.47, 2.38, 42.77], [2.5, 6.11, 42.68], [1.2, 0.66, 42.55], [0.68, 3.48, 42.47], [3.8, 0.46, 42.41], [1.22, 5.84, 41.03], [3.28, 2.88, 41.0], [3.83, 5.68, 40.88], [5.13, 0.18, 40.77], [5.13, 3.98, 40.65], [0.66, 1.99, 40.17], [3.27, 0.49, 39.67], [2.52, 5.87, 39.19], [2.53, 2.3, 39.07], [1.22, 4.17, 38.96], [0.67, 6.97, 38.84], [3.82, 4.02, 38.81], [1.22, 2.01, 37.41], [3.28, 6.41, 37.38], [3.83, 1.85, 37.26], [5.13, 3.72, 37.15], [5.13, 0.15, 37.02], [0.66, 5.53, 36.54], [3.27, 4.02, 36.05], [2.52, 2.04, 35.57], [2.53, 5.84, 35.45], [1.22, 0.34, 35.33], [0.67, 3.14, 35.21], [3.82, 0.18, 35.18], [1.2, 5.55, 33.79], [3.25, 2.57, 33.77], [3.82, 5.38, 33.66], [5.12, 7.23, 33.52], [5.08, 3.69, 33.45], [0.59, 1.68, 32.9], [3.24, 0.18, 32.46], [2.52, 5.6, 31.93], [2.48, 1.96, 31.79], [1.2, 3.86, 31.75], [0.65, 6.58, 31.51], [3.74, 3.76, 31.6], [1.17, 1.6, 30.19], [3.32, 6.13, 30.16], [3.8, 1.63, 30.13], [5.15, 3.21, 30.19], [4.92, -0.0, 29.83], [0.22, 4.4, 28.74]], "largest_force_eV_per_A": 0.042}, "notes_on_the_results": {"warnings": ["Sr₃BiN's bare levels, and so the dipole, are those of its partly filled plane, and may be far from a real surface's. So may the line-up, where the crystals hardly bond.", "The crystals have begun to react or mix, and the values include that. These atoms have lost at least half of their shortest bonds to their own crystal, and are bonded to the other: 1 O of ZrO₂ (from Zr to Sr).", "The comparison with measurements had no search of the whole zone, and took every spin–orbit shift from r²SCAN, so it doesn't test how the edges of Sr₃BiN are found here."]}, "run_times": ["structure search with the learned potential PET-MAD and D3 (90 atoms): 277 s on 16 vCPUs (AMD EPYC).", "r²SCAN+rVV10 potentials and edges of a bulk crystal in our DFT code, 2 runs (5 to 12 atoms): 5 to 8 s each on 16 vCPUs (AMD EPYC, Intel Xeon).", "HSE06 band edges of a bulk crystal in our DFT code, 2 runs (5 to 12 atoms): 6 to 8 s each on 16 vCPUs (AMD EPYC).", "r²SCAN+rVV10 relaxation of a slab in our DFT code, 5 runs (30 to 90 atoms): 49 to 410 s each on 16 vCPUs (Intel Xeon).", "r²SCAN+rVV10 single point of a slab in our DFT code, 5 runs (30 to 90 atoms): 34 to 142 s each on 16 vCPUs (Intel Xeon).", "HSE06 band edges of Sr₃BiN, at listed points and over the zone, in our DFT code (5 atoms): 8 s on 16 vCPUs (AMD EPYC).", "HSE06 band edges of Sr₃BiN over the zone, without and with spin–orbit coupling, each started from r²SCAN, in our DFT code (5 atoms): 65 s on 16 vCPUs (Intel Xeon).", "HSE06 band edges of ZrO₂, at listed points and over the zone, in our DFT code (12 atoms): 14 s on 16 vCPUs (AMD EPYC)."]}